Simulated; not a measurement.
{"material": "P6₃/mmc Zr(0001) on R-3m KErTe₂(0001)", "family": "metals on semiconductors and insulators", "design": {"substrate": "KErTe2", "film": "Zr", "fit": 1}, "method": "One abrupt interface between two stoichiometric slabs in vacuum, at 0 K, with the film strained to the substrate. Indices are on the axes of each space group's standard setting. Each crystal was relaxed beforehand in r²SCAN+rVV10 in VASP. The learned potential PET-MAD ranked its faces and endings, and with D3 chose the arrangement, and but for magnetic metals and some other magnets set the film's thinning and inner displacements and each slab's far face, which DFT holds as they are. r²SCAN+rVV10 in our DFT code (PAW, 480 eV, dipole correction) relaxed up to 6 Å on each side of the interface, and the same atoms of each slab alone, for up to three pairs of endings. The values are those of the pair with the highest work of separation less the cost of its two cuts, which is the potential's less what the bare slabs gain in DFT. Band edges are those of the unstrained bulk crystals in HSE06, plus any spin–orbit shift from r²SCAN in VASP, lined up by the atoms' potentials in each slab's middle, and followed to the interface along any field there.", "check_against_measurements": {"summary": "The barriers were compared with published measurements on 249 pairs, whatever face was measured and with a pair's two barriers related by its measured gap, and were 0.45 eV off for electrons and 0.53 for holes (root mean square), with the largest misses on wide gaps. Their differences between two substrates under one metal beat predicting none, though for electrons only narrowly without the gaps of over 5 eV, but those between two metals on one substrate didn't: they were 0.44 eV off against 0.38, though 70% of those measured at 0.2 eV or more had the right sign. The works were compared with those of 62 pairs, mostly from liquid drops on ceramics or glass and then raised by 28% (the median by which the solid metals' calculated surface energies exceed their liquids' measured surface tensions), and were 0.76 J/m² too high on average, most of all on nitrides, SiC and diamond, and their differences were worse than predicting none (1.04 against 0.54 J/m²). The dipole is unchecked. Where two metals' barriers were calculated to differ by 0.65 eV or more, the measured difference was typically a third of that, so a ranking of metals is the calculation's, and may not hold in real contacts. The 25 electron barriers that were calculated at 0.6 eV or less, with 1.5 eV or more for holes, were 0.5 eV too low on average. About a fifth of the library was added after this comparison: most of its magnets, ordered alloys and semimetals, every crystal of over 24 atoms, and those with Pr, Nd or a noble gas. Eleven electron barriers with those metals, seven of them Cr's, were then 0.77 eV off, or 0.43 without Cr on BN, which was 2.2 eV too low. Three more were stopped unfinished.", "properties": {"electron barrier": {"bar": "missed, with an error in a change of substrate of 0.63 eV, against a bar of 0.40 and 1.31 for predicting no change", "least_change_taken_as_resolved": "0.65 eV"}, "hole barrier": {"bar": "missed, with an error in a change of substrate of 0.80 eV, against a bar of 0.40 and 1.71 for predicting no change", "least_change_taken_as_resolved": "0.8 eV"}}, "failed": {"a barrier's change between two metals on one substrate": "an error of 0.44 eV, against a bar of 0.40 and 0.38 for predicting no change", "work of separation": "an error in a change of 1.04 J/m², against a bar of 0.45 and 0.54 for predicting no change"}}, "known_limit": "Against measurements of liquid metals on crystals with a gap, this method's works of separation did worse than predicting no change. They are those of ideal, clean faces, and can be many times the measured ones, above all on diamond, SiC and nitrides. Where our DFT code holds a lanthanide's 4f shell in the core, it uses pslibrary's PAW files with an added f projector. That projector was set by agreement with VASP, so a repeat in VASP isn't wholly independent.", "warnings": ["The 4f electrons of Er are held in the core, as for a trivalent atom, by pslibrary's PAW files with an added f projector that was set by agreement with VASP.", "Nothing tests how far the two crystals would react in time, or whether this interface could be grown. Other faces, endings or oxygen contents can give very different values."], "caution": "Some of these results are doubtful; see the notes after them.", "substrate": {"formula": "KErTe2", "space_group": "R-3m", "lattice_lengths_A": [4.428, 4.428, 24.321], "face": "(0001)", "cells_in_the_ending": 2, "outer_planes_before_relaxing": "K, Te₂ at 2.4 Å", "on_the_relaxed_bare_face": "each element's outermost atom lies at a depth of 0.0 Å for K, 2.0 Å for Te and 3.7 Å for Er", "hse06_gap_eV": 1.65, "r2scan_rvv10_gap_without_spin_orbit_coupling_eV": 1.6, "spin_orbit_coupling_included": true, "bare_ionisation_energy_eV": 1.75, "bare_electron_affinity_eV": 0.1}, "film": {"formula": "Zr", "space_group": "P6_3/mmc", "lattice_lengths_A": [3.236, 3.236, 5.14], "face": "(0001)", "cells_in_the_ending": 1, "outer_planes_before_relaxing": "Zr, Zr at 2.6 Å", "note": "The lattice lengths are the unstrained crystal's, and the bare levels the strained film's.", "bare_work_function_eV": 4.29}, "fit": "7 cells of Zr(0001) on 4 of KErTe₂(0001), with [41-50] along [1-210], in 67.9 Å² and 83 atoms; the film is strained by +3.4% and +3.4% in the plane and −2.2% along its normal", "values": {"electron_barrier_eV": 1.82, "hole_barrier_eV": -0.17, "work_of_separation_J_per_m2": 0.31, "shortest_distance_across_A": 3.66, "interface_dipole_eV": 2.37}, "standard_errors": {"electron_barrier_eV": 0.2, "hole_barrier_eV": 0.2, "interface_dipole_eV": 0.2}, "definitions": {"electron_barrier_eV": "The substrate's conduction edge less the Fermi level.", "hole_barrier_eV": "The Fermi level less the substrate's valence edge.", "work_of_separation_J_per_m2": "The energy to part the interface into two relaxed slabs, with the film still strained.", "shortest_distance_across_A": "The shortest distance between an atom of the substrate and one of the film.", "interface_dipole_eV": "How far joining raises the film's levels against the substrate's, from where a common vacuum level puts them.", "standard_errors": "Rough allowances for tied endings, a field in a slab, charge in r²SCAN's bands or a semimetal's gap on the k-mesh. They aren't statistical, and leave out the method's own error."}, "search": ["the learned potential PET-MAD, with D3's dispersion, relaxed 32 placings, and has a work of separation of 0.48 J/m² for this one", "KErTe₂(0001) is made neutral by a partly filled outer plane, and ends, before relaxing and in 2 cells of its face, in K, Te₂ at 2.4 Å", "Zr ends, before relaxing and in one cell of its face, in Zr, Zr at 2.6 Å", "the potential has no spin, and was given Y in place of Er"], "other_endings": [], "bonding": "shortest distance across 3.66 Å (Zr–K, the film's atom first); contacts within 1.17 times their covalent radii and 0.7 Å of both atoms' shortest: Zr–K 5.9 per nm² at 3.66–4.39 Å", "structure": {"cell_A": [[-8.857, 0.0, 0.0], [4.428, -7.67, 0.0], [0.0, 0.0, 50.4]], "symbols": "K Te Te Er Er Te Te K K Te Te Er Er Te Te K K Te Te Er Er Te Te K K Te Te Er Er Te Te K K Te Te Er Er Te Te K K Te Te Er Er Te Te K Zr Zr Zr Zr Zr Zr Zr Zr Zr Zr Zr Zr Zr Zr Zr Zr Zr Zr Zr Zr Zr Zr Zr Zr Zr Zr Zr Zr Zr Zr Zr Zr Zr Zr Zr", "substrate_atoms": 48, "positions_from_the_learned_potential_A": [[-2.23, -3.85, 6.65], [-4.46, -5.13, 8.65], [0.04, -5.1, 8.65], [0.01, -2.55, 10.39], [-2.23, -6.4, 10.38], [-2.21, -3.84, 12.11], [-4.43, -7.67, 12.11], [-0.0, -5.11, 14.47], [-4.43, -5.11, 14.47], [-2.21, -6.39, 16.82], [-0.0, -2.56, 16.82], [2.21, -3.84, 18.52], [-2.21, -3.84, 18.52], [0.0, -5.11, 20.22], [-4.43, -5.11, 20.22], [-0.0, -2.56, 22.57], [-2.21, -6.39, 22.57], [-2.21, -3.84, 24.93], [2.21, -3.84, 24.93], [-4.44, -5.12, 26.68], [0.02, -5.11, 26.7], [0.02, -2.54, 28.41], [-2.25, -6.41, 28.38], [-2.25, -3.85, 30.48], [-4.44, -0.01, 6.65], [-6.68, -1.3, 8.65], [-2.18, -1.26, 8.65], [2.23, -6.39, 10.39], [-4.45, -2.57, 10.38], [0.0, -7.67, 12.11], [-6.64, -3.84, 12.11], [-2.21, -1.28, 14.47], [-6.64, -1.28, 14.47], [-4.43, -2.56, 16.82], [2.21, -6.39, 16.82], [-0.0, -0.0, 18.52], [-4.43, -0.0, 18.52], [-2.21, -1.28, 20.22], [-6.64, -1.28, 20.22], [2.21, -6.39, 22.57], [-4.43, -2.56, 22.57], [-4.43, -0.0, 24.93], [-0.0, -0.0, 24.93], [-6.66, -1.29, 26.68], [-2.2, -1.27, 26.69], [2.25, -6.37, 28.4], [-4.46, -2.56, 28.37], [0.01, -7.65, 30.46], [3.08, -5.44, 43.75], [1.19, -5.07, 41.38], [3.08, -5.43, 38.81], [1.21, -5.03, 36.23], [3.07, -5.41, 33.74], [-2.61, -4.34, 43.75], [-4.5, -3.97, 41.38], [-2.61, -4.33, 38.81], [-4.56, -3.97, 36.26], [-2.62, -4.36, 33.95], [-5.14, -2.15, 43.75], [-7.03, -1.78, 41.38], [-5.14, -2.14, 38.81], [-7.06, -1.75, 36.21], [-5.14, -2.14, 33.83], [0.55, -3.25, 43.75], [-1.34, -2.87, 41.38], [0.55, -3.24, 38.81], [-1.3, -2.86, 36.26], [0.54, -3.24, 33.78], [-1.98, -1.06, 43.75], [-3.87, -0.68, 41.38], [-1.98, -1.04, 38.81], [-3.85, -0.72, 36.27], [-2.0, -1.05, 33.83], [-0.08, -6.53, 43.75], [-1.97, -6.16, 41.38], [-0.08, -6.52, 38.81], [-1.99, -6.2, 36.29], [-0.1, -6.53, 33.92], [-3.24, -7.63, 43.75], [3.72, -7.26, 41.38], [-3.24, -7.62, 38.81], [3.71, -7.2, 36.2], [-3.22, -7.57, 33.78]], "relaxed_positions_A": [[-2.23, -3.85, 6.65], [-4.46, -5.13, 8.65], [0.04, -5.1, 8.65], [0.01, -2.55, 10.39], [-2.23, -6.4, 10.38], [-2.21, -3.84, 12.11], [-4.43, -7.67, 12.11], [0.0, -5.11, 14.47], [-4.43, -5.11, 14.47], [-2.21, -6.39, 16.82], [0.0, -2.56, 16.82], [2.21, -3.84, 18.52], [-2.21, -3.84, 18.52], [0.0, -5.11, 20.22], [-4.43, -5.11, 20.22], [0.0, -2.56, 22.57], [-2.21, -6.39, 22.57], [-2.21, -3.84, 24.93], [2.21, -3.84, 24.93], [-4.45, -5.12, 26.62], [0.02, -5.1, 26.65], [0.03, -2.53, 28.34], [-2.25, -6.41, 28.27], [-2.25, -3.86, 30.4], [-4.44, -0.01, 6.65], [-6.68, -1.3, 8.65], [-2.18, -1.26, 8.65], [2.23, -6.39, 10.39], [-4.45, -2.57, 10.38], [0.0, -7.67, 12.11], [-6.64, -3.84, 12.11], [-2.21, -1.28, 14.47], [-6.64, -1.28, 14.47], [-4.43, -2.56, 16.82], [2.21, -6.39, 16.82], [0.0, 0.0, 18.52], [-4.43, 0.0, 18.52], [-2.21, -1.28, 20.22], [-6.64, -1.28, 20.22], [2.21, -6.39, 22.57], [-4.43, -2.56, 22.57], [-4.43, 0.0, 24.93], [0.0, 0.0, 24.93], [-6.66, -1.29, 26.62], [-2.2, -1.27, 26.66], [2.25, -6.36, 28.34], [-4.47, -2.57, 28.29], [-0.02, -7.66, 30.38], [3.08, -5.44, 43.76], [1.19, -5.06, 41.39], [3.08, -5.43, 38.82], [1.21, -5.02, 36.24], [3.04, -5.39, 33.8], [-2.61, -4.34, 43.76], [-4.5, -3.97, 41.39], [-2.61, -4.33, 38.82], [-4.56, -3.97, 36.27], [-2.63, -4.34, 34.01], [-5.14, -2.15, 43.76], [-7.03, -1.78, 41.39], [-5.14, -2.14, 38.82], [-7.04, -1.74, 36.21], [-5.12, -2.13, 33.88], [0.55, -3.24, 43.76], [-1.34, -2.87, 41.39], [0.55, -3.23, 38.82], [-1.27, -2.86, 36.28], [0.5, -3.25, 33.83], [-1.98, -1.05, 43.76], [-3.87, -0.68, 41.39], [-1.98, -1.04, 38.82], [-3.83, -0.73, 36.3], [-2.04, -1.09, 33.89], [-0.08, -6.53, 43.76], [-1.97, -6.16, 41.39], [-0.08, -6.52, 38.82], [-2.0, -6.2, 36.32], [-0.13, -6.55, 33.99], [-3.24, -7.63, 43.76], [3.72, -7.25, 41.39], [-3.24, -7.62, 38.82], [3.71, -7.21, 36.19], [-3.22, -7.58, 33.83]], "largest_force_eV_per_A": 0.061}, "notes_on_the_results": {"warnings": ["KErTe₂'s bare levels, and so the dipole, are those of its partly filled plane, and may be far from a real surface's. So may the line-up, where the crystals hardly bond.", "The Fermi level has reached r²SCAN's own valence band, whose carriers hold it back, so the barriers are less sure. The edges are read just behind the relaxed atoms.", "A negative barrier's size isn't reliable, since the edges were corrected after the charge had settled, and the k-mesh misses the band's extremum. It means that there is little or no barrier, and that the other is about the gap."]}, "run_times": ["structure search with the learned potential PET-MAD and D3 (83 atoms): 99 s on 16 vCPUs (AMD EPYC).", "r²SCAN+rVV10 potentials and edges of a bulk crystal in our DFT code (4 atoms): 7 s on 16 vCPUs (AMD EPYC).", "HSE06 band edges of a bulk crystal in our DFT code (4 atoms): 27 s on 16 vCPUs (AMD EPYC).", "r²SCAN+rVV10 relaxation of a slab in our DFT code, 3 runs (35 to 83 atoms): 23 to 167 s each on 16 vCPUs (AMD EPYC, Intel Xeon).", "r²SCAN+rVV10 single point of a slab in our DFT code, 3 runs (35 to 83 atoms): 49 to 195 s each on 16 vCPUs (AMD EPYC, Intel Xeon)."]}